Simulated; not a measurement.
{"material": "I4₁/amd LuPO₄(100) on P4₂/mnm TiO₂(110)", "family": "junctions of semiconductors and insulators", "design": {"substrate": "TiO2", "film": "LuPO4", "fit": 1}, "method": "One abrupt interface between two stoichiometric slabs in vacuum, at 0 K, with the film strained to the substrate. Indices are on the axes of each space group's standard setting. Each crystal was relaxed beforehand in r²SCAN+rVV10 in VASP. The learned potential PET-MAD ranked its faces and endings, and with D3 chose the arrangement, and but for magnetic metals and some other magnets set the film's thinning and inner displacements and each slab's far face, which DFT holds as they are. r²SCAN+rVV10 in our DFT code (PAW, 480 eV, dipole correction) relaxed up to 6 Å on each side of the interface, and the same atoms of each slab alone, for up to three pairs of endings. The values are those of the pair with the highest work of separation less the cost of its two cuts, which is the potential's less what the bare slabs gain in DFT. Band edges are those of the unstrained bulk crystals in HSE06, plus any spin–orbit shift from r²SCAN in VASP, lined up by the atoms' potentials in each slab's middle, and followed to the interface along any field there.", "check_against_measurements": {"summary": "The valence offsets were compared with published measurements on 103 pairs, whatever face was measured, and the conduction offsets on 40, many of them derived from measured gaps. They were 0.91 and 0.93 eV off (root mean square). Half of the valence offsets were within 0.38 eV, but 19 missed by over 1 eV, and the worst by 3.9 eV. Sorted afterwards, those with a face that is said to be made neutral by a partly filled plane, or with a warning of a field, did no better than predicting no change, and those with a gap of over 6 eV were about 1.2 eV off. The work and the dipole are unchecked. About a fifth of the library was added after this comparison: most of its magnets, ordered alloys and semimetals, every crystal of over 24 atoms, and those with Pr, Nd or a noble gas.", "properties": {"valence offset": {"bar": "missed, with a mean error in a change of 0.92 eV, against a bar of 0.35 and 1.76 for predicting no change", "least_change_taken_as_resolved": "0.95 eV"}, "conduction offset": {"bar": "missed, with a mean error in a change of 0.70 eV, against a bar of 0.35 and 1.42 for predicting no change", "least_change_taken_as_resolved": "0.95 eV"}}}, "known_limit": "Where our DFT code holds a lanthanide's 4f shell in the core, it uses pslibrary's PAW files with an added f projector. That projector was set by agreement with VASP, so a repeat in VASP isn't wholly independent.", "warnings": ["The 4f electrons of Lu are held in the core, as for a trivalent atom, by pslibrary's PAW files with an added f projector that was set by agreement with VASP.", "Nothing tests how far the two crystals would react in time, or whether this interface could be grown. Other faces, endings or oxygen contents can give very different values."], "substrate": {"formula": "TiO2", "space_group": "P4_2/mnm", "lattice_lengths_A": [4.587, 4.587, 2.957], "face": "(110)", "cells_in_the_ending": 1, "outer_planes_before_relaxing": "O, Ti₂O₂ at 1.3 Å, O at 2.5 Å", "on_the_relaxed_bare_face": "each element's outermost atom lies at a depth of 0.0 Å for O and 1.1 Å for Ti", "hse06_gap_eV": 3.37, "r2scan_rvv10_gap_without_spin_orbit_coupling_eV": 2.21, "spin_orbit_coupling_included": false, "bare_ionisation_energy_eV": 8.07, "bare_electron_affinity_eV": 4.69}, "film": {"formula": "LuPO4", "space_group": "I4_1/amd", "lattice_lengths_A": [6.708, 6.708, 5.913], "face": "(100)", "cells_in_the_ending": 1, "outer_planes_before_relaxing": "O₂, Lu₂P₂O₄ at 1.2 Å, O₂ at 2.4 Å", "on_the_relaxed_bare_face": "each element's outermost atom lies at a depth of 0.0 Å for O, 1.1 Å for P and 1.3 Å for Lu", "note": "The lattice lengths are the unstrained crystal's, and the bare levels the strained film's.", "hse06_gap_eV": 8.29, "r2scan_rvv10_gap_without_spin_orbit_coupling_eV": 7.06, "spin_orbit_coupling_included": true, "bare_ionisation_energy_eV": 9.0, "bare_electron_affinity_eV": 0.71}, "fit": "1 cell of LuPO₄(100) on 2 of TiO₂(110), with [001] along [001], in 38.4 Å² and 144 atoms; the film is strained by +0.0% and −3.3% in the plane and +0.7% along its normal", "values": {"valence_offset_eV": -1.24, "conduction_offset_eV": 3.68, "work_of_separation_J_per_m2": 0.44, "shortest_distance_across_A": 2.24, "interface_dipole_eV": -0.31, "alignment": "straddling (type I), with the lower conduction edge in TiO₂ and the higher valence edge in TiO₂"}, "standard_errors": {}, "definitions": {"valence_offset_eV": "The film's valence edge less the substrate's.", "conduction_offset_eV": "The film's conduction edge less the substrate's.", "work_of_separation_J_per_m2": "The energy to part the interface into two relaxed slabs, with the film still strained.", "shortest_distance_across_A": "The shortest distance between an atom of the substrate and one of the film.", "interface_dipole_eV": "How far joining raises the film's levels against the substrate's, from where a common vacuum level puts them."}, "search": ["the learned potential PET-MAD, with D3's dispersion, relaxed 32 placings, and has a work of separation of 0.52 J/m² for this one", "TiO₂ ends, before relaxing and in one cell of its face, in O, Ti₂O₂ at 1.3 Å, O at 2.5 Å", "LuPO₄ ends, before relaxing and in one cell of its face, in O₂, Lu₂P₂O₄ at 1.2 Å, O₂ at 2.4 Å"], "other_endings": [], "bonding": "shortest distance across 2.24 Å (O–Ti, the film's atom first); contacts within 1.17 times their covalent radii and 0.7 Å of both atoms' shortest: O–Ti 5.2 per nm² at 2.24–2.61 Å, Lu–O 2.6 per nm² at 2.31 Å", "structure": {"cell_A": [[5.915, 0.0, 0.0], [0.0, 6.488, 0.0], [0.0, 0.0, 53.76]], "symbols": "O Ti Ti O O O O Ti Ti O O O O Ti Ti O O O O Ti Ti O O O O Ti Ti O O O O Ti Ti O O O O Ti Ti O O O O Ti Ti O O O O Ti Ti O O O O Ti Ti O O O O Ti Ti O O O O Ti Ti O O O O O Lu Lu P P O O O O O O O O Lu Lu P P O O O O O O O O Lu Lu P P O O O O O O O O Lu Lu P P O O O O O O O O Lu Lu P P O O O O O O O O Lu Lu P P O O O O O O", "substrate_atoms": 72, "positions_from_the_learned_potential_A": [[0.01, 6.48, 7.23], [0.0, 3.24, 8.68], [1.5, 0.0, 8.29], [1.48, 2.03, 8.36], [1.48, 4.46, 8.36], [0.0, 0.0, 9.77], [0.0, 3.24, 10.48], [0.01, 6.49, 11.62], [1.48, 3.24, 11.84], [1.48, 5.19, 11.73], [1.48, 1.3, 11.73], [0.0, 3.24, 13.02], [0.0, 0.0, 13.72], [0.0, 3.24, 14.99], [1.48, 0.0, 14.99], [1.48, 1.97, 14.99], [1.48, 4.51, 14.99], [0.0, 0.0, 16.26], [0.0, 3.24, 16.96], [0.0, 0.0, 18.23], [1.48, 3.24, 18.23], [1.48, 5.22, 18.23], [1.48, 1.27, 18.23], [0.0, 3.24, 19.5], [0.0, 0.0, 20.21], [5.91, 3.3, 21.53], [1.48, 0.09, 21.4], [1.47, 1.95, 21.48], [1.48, 4.54, 21.46], [5.9, 6.41, 22.7], [0.03, 3.27, 23.44], [5.9, 6.34, 24.48], [1.48, 3.26, 24.86], [1.53, 5.24, 24.85], [1.35, 1.21, 24.74], [5.9, 3.33, 26.02], [2.97, 6.48, 7.23], [2.96, 3.24, 8.68], [4.45, 0.0, 8.29], [4.44, 2.03, 8.36], [4.44, 4.46, 8.36], [2.96, 0.0, 9.77], [2.96, 3.24, 10.48], [2.97, 6.49, 11.62], [4.44, 3.24, 11.84], [4.44, 5.19, 11.73], [4.44, 1.3, 11.73], [2.96, 3.24, 13.02], [2.96, 0.0, 13.72], [2.96, 3.24, 14.99], [4.44, 0.0, 14.99], [4.44, 1.97, 14.99], [4.44, 4.51, 14.99], [2.96, 0.0, 16.26], [2.96, 3.24, 16.96], [2.96, 0.0, 18.23], [4.44, 3.24, 18.23], [4.44, 5.22, 18.23], [4.44, 1.27, 18.23], [2.96, 3.24, 19.5], [2.96, 0.0, 20.21], [2.95, 3.33, 21.53], [4.41, 0.09, 21.41], [4.45, 1.96, 21.49], [4.44, 4.53, 21.46], [2.96, 0.04, 22.8], [2.96, 3.29, 23.39], [2.92, 0.15, 24.7], [4.44, 3.25, 24.77], [4.38, 5.23, 24.92], [4.55, 1.17, 24.83], [3.01, 2.88, 25.77], [5.04, 0.57, 46.53], [5.62, 3.82, 46.53], [1.58, 3.82, 45.26], [3.17, 0.57, 45.26], [0.13, 0.57, 45.42], [4.61, 3.82, 45.42], [1.16, 1.73, 45.43], [3.58, 2.66, 45.43], [1.16, 5.9, 45.43], [3.58, 4.97, 45.42], [5.47, 3.81, 44.12], [5.19, 0.57, 44.12], [2.13, 3.81, 43.12], [2.61, 0.57, 43.13], [4.63, 0.57, 41.95], [0.11, 3.82, 41.94], [3.07, 3.82, 41.92], [1.67, 0.57, 41.92], [4.05, 4.99, 41.92], [0.69, 5.88, 41.92], [4.05, 2.64, 41.92], [0.69, 1.75, 41.92], [2.6, 0.57, 40.71], [2.14, 3.82, 40.71], [5.1, 0.57, 39.74], [5.56, 3.81, 39.74], [1.65, 3.82, 38.54], [3.1, 0.57, 38.54], [0.13, 0.57, 38.54], [4.61, 3.81, 38.54], [1.12, 1.74, 38.54], [3.63, 2.65, 38.54], [1.11, 5.89, 38.54], [3.63, 4.98, 38.54], [5.56, 3.81, 37.33], [5.1, 0.57, 37.33], [2.14, 3.82, 36.36], [2.6, 0.57, 36.36], [4.6, 0.57, 35.16], [0.14, 3.82, 35.16], [3.09, 3.82, 35.16], [1.66, 0.57, 35.16], [4.07, 4.98, 35.16], [0.67, 5.89, 35.16], [4.07, 2.65, 35.16], [0.67, 1.74, 35.16], [2.6, 0.57, 33.96], [2.14, 3.82, 33.96], [5.1, 0.57, 32.98], [5.56, 3.81, 32.98], [1.65, 3.82, 31.79], [3.07, 0.57, 31.72], [0.12, 0.58, 31.77], [4.63, 3.81, 31.77], [1.11, 1.74, 31.79], [3.64, 2.64, 31.8], [1.09, 5.89, 31.75], [3.66, 5.0, 31.79], [5.57, 3.78, 30.57], [5.1, 0.62, 30.56], [2.2, 3.85, 29.71], [2.52, 0.55, 29.47], [4.59, 0.7, 28.41], [0.21, 3.9, 28.27], [3.13, 3.98, 28.49], [1.68, 0.61, 28.17], [4.21, 5.08, 28.58], [0.56, 6.04, 28.08], [4.06, 2.75, 28.36], [0.76, 1.83, 28.21], [2.73, 0.52, 27.05], [2.17, 4.27, 27.39]], "relaxed_positions_A": [[0.01, 6.48, 7.23], [0.0, 3.24, 8.68], [1.5, 0.0, 8.29], [1.48, 2.03, 8.36], [1.48, 4.46, 8.36], [0.0, 0.0, 9.77], [0.0, 3.24, 10.48], [0.01, 6.49, 11.62], [1.48, 3.24, 11.84], [1.48, 5.19, 11.73], [1.48, 1.3, 11.73], [0.0, 3.24, 13.02], [0.0, 0.0, 13.72], [0.0, 3.24, 14.99], [1.48, 0.0, 14.99], [1.48, 1.97, 14.99], [1.48, 4.51, 14.99], [0.0, 0.0, 16.26], [0.0, 3.24, 16.96], [0.0, 0.0, 18.23], [1.48, 3.24, 18.23], [1.48, 5.22, 18.23], [1.48, 1.27, 18.23], [0.0, 3.24, 19.5], [0.0, 0.0, 20.21], [5.92, 3.29, 21.52], [1.46, 0.06, 21.39], [1.47, 1.95, 21.48], [1.48, 4.53, 21.45], [5.91, 6.38, 22.7], [0.05, 3.28, 23.45], [5.91, 6.28, 24.49], [1.5, 3.27, 24.91], [1.56, 5.24, 24.87], [1.32, 1.19, 24.73], [5.88, 3.32, 26.02], [2.97, 6.48, 7.23], [2.96, 3.24, 8.68], [4.45, 0.0, 8.29], [4.44, 2.03, 8.36], [4.44, 4.46, 8.36], [2.96, 0.0, 9.77], [2.96, 3.24, 10.48], [2.97, 6.49, 11.62], [4.44, 3.24, 11.84], [4.44, 5.19, 11.73], [4.44, 1.3, 11.73], [2.96, 3.24, 13.02], [2.96, 0.0, 13.72], [2.96, 3.24, 14.99], [4.44, 0.0, 14.99], [4.44, 1.97, 14.99], [4.44, 4.51, 14.99], [2.96, 0.0, 16.26], [2.96, 3.24, 16.96], [2.96, 0.0, 18.23], [4.44, 3.24, 18.23], [4.44, 5.22, 18.23], [4.44, 1.27, 18.23], [2.96, 3.24, 19.5], [2.96, 0.0, 20.21], [2.95, 3.3, 21.54], [4.37, 0.06, 21.47], [4.46, 1.96, 21.49], [4.44, 4.53, 21.46], [2.97, 0.06, 22.82], [2.96, 3.32, 23.39], [2.92, 0.23, 24.79], [4.47, 3.25, 24.75], [4.37, 5.22, 24.96], [4.6, 1.14, 24.82], [3.04, 2.72, 25.71], [5.05, 0.53, 46.44], [5.63, 3.77, 46.44], [1.59, 3.77, 45.17], [3.18, 0.53, 45.17], [0.14, 0.53, 45.32], [4.62, 3.77, 45.32], [1.17, 1.68, 45.34], [3.59, 2.62, 45.34], [1.17, 5.86, 45.33], [3.59, 4.93, 45.33], [5.48, 3.77, 44.02], [5.2, 0.53, 44.02], [2.14, 3.77, 43.03], [2.62, 0.53, 43.03], [4.64, 0.53, 41.85], [0.12, 3.77, 41.85], [3.09, 3.77, 41.82], [1.68, 0.53, 41.82], [4.06, 4.95, 41.83], [0.7, 5.84, 41.83], [4.06, 2.6, 41.82], [0.7, 1.7, 41.82], [2.61, 0.53, 40.62], [2.15, 3.77, 40.62], [5.11, 0.53, 39.64], [5.57, 3.77, 39.64], [1.66, 3.77, 38.44], [3.11, 0.53, 38.44], [0.14, 0.53, 38.44], [4.62, 3.77, 38.44], [1.13, 1.69, 38.44], [3.64, 2.61, 38.44], [1.12, 5.85, 38.44], [3.64, 4.94, 38.44], [5.57, 3.77, 37.24], [5.11, 0.53, 37.24], [2.15, 3.77, 36.27], [2.61, 0.53, 36.27], [4.62, 0.53, 35.06], [0.15, 3.77, 35.06], [3.1, 3.77, 35.06], [1.67, 0.53, 35.06], [4.08, 4.94, 35.06], [0.68, 5.85, 35.07], [4.08, 2.6, 35.06], [0.68, 1.69, 35.06], [2.61, 0.53, 33.86], [2.15, 3.77, 33.86], [5.11, 0.53, 32.89], [5.57, 3.77, 32.89], [1.66, 3.77, 31.71], [3.09, 0.52, 31.67], [0.14, 0.53, 31.69], [4.63, 3.76, 31.68], [1.13, 1.7, 31.69], [3.64, 2.59, 31.71], [1.11, 5.84, 31.67], [3.65, 4.95, 31.69], [5.58, 3.74, 30.48], [5.1, 0.56, 30.48], [2.19, 3.79, 29.62], [2.55, 0.49, 29.43], [4.59, 0.6, 28.38], [0.2, 3.81, 28.26], [3.12, 3.88, 28.39], [1.68, 0.53, 28.15], [4.18, 4.99, 28.43], [0.58, 5.94, 28.09], [4.06, 2.65, 28.3], [0.74, 1.74, 28.15], [2.72, 0.43, 27.01], [2.13, 4.12, 27.29]], "largest_force_eV_per_A": 0.128}, "run_times": ["structure search with the learned potential PET-MAD and D3 (144 atoms): 429 s on 16 vCPUs (AMD EPYC).", "r²SCAN+rVV10 potentials and edges of a bulk crystal in our DFT code (6 atoms): 4 s on 16 vCPUs (AMD EPYC).", "HSE06 band edges of a bulk crystal in our DFT code (6 atoms): 6 s on 16 vCPUs (AMD EPYC).", "r²SCAN+rVV10 potentials and edges of a bulk crystal in our DFT code (12 atoms): 5 s on 16 vCPUs (AMD EPYC).", "HSE06 band edges of a bulk crystal in our DFT code (12 atoms): 121 s on 16 vCPUs (Intel Xeon).", "r²SCAN+rVV10 relaxation of a slab in our DFT code, 2 runs (72 to 144 atoms): 190 to 3,387 s each on 16 vCPUs (AMD EPYC).", "r²SCAN+rVV10 single point of a slab in our DFT code, 2 runs (72 to 144 atoms): 56 to 446 s each on 16 vCPUs (AMD EPYC).", "r²SCAN+rVV10 relaxation of a slab in our DFT code (72 atoms): 58 s on 16 vCPUs (AMD EPYC).", "r²SCAN+rVV10 single point of a slab in our DFT code (72 atoms): 30 s on 16 vCPUs (AMD EPYC)."]}